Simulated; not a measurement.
{"material": "P3₁12 V₆C₅(0001) on Fm-3m GeTe(111)", "family": "metals on semiconductors and insulators", "design": {"substrate": "GeTe Fm-3m", "film": "V6C5", "fit": 1}, "method": "One abrupt interface between two stoichiometric slabs in vacuum, at 0 K, with the film strained to the substrate. Indices are on the axes of each space group's standard setting. Each crystal was relaxed beforehand in r²SCAN+rVV10 in VASP. The learned potential PET-MAD ranked its faces and endings, and with D3 chose the arrangement, and but for magnetic metals and some other magnets set the film's thinning and inner displacements and each slab's far face, which DFT holds as they are. r²SCAN+rVV10 in our DFT code (PAW, 480 eV, dipole correction) relaxed up to 6 Å on each side of the interface, and the same atoms of each slab alone, for up to three pairs of endings. The values are those of the pair with the highest work of separation less the cost of its two cuts, which is the potential's less what the bare slabs gain in DFT. Band edges are those of the unstrained bulk crystals in HSE06, plus any spin–orbit shift from r²SCAN in VASP, lined up by the atoms' potentials in each slab's middle, and followed to the interface along any field there.", "check_against_measurements": {"summary": "The barriers were compared with published measurements on 249 pairs, whatever face was measured and with a pair's two barriers related by its measured gap, and were 0.45 eV off for electrons and 0.53 for holes (root mean square), with the largest misses on wide gaps. Their differences between two substrates under one metal beat predicting none, though for electrons only narrowly without the gaps of over 5 eV, but those between two metals on one substrate didn't: they were 0.44 eV off against 0.38, though 70% of those measured at 0.2 eV or more had the right sign. The works were compared with those of 62 pairs, mostly from liquid drops on ceramics or glass and then raised by 28% (the median by which the solid metals' calculated surface energies exceed their liquids' measured surface tensions), and were 0.76 J/m² too high on average, most of all on nitrides, SiC and diamond, and their differences were worse than predicting none (1.04 against 0.54 J/m²). The dipole is unchecked. Where two metals' barriers were calculated to differ by 0.65 eV or more, the measured difference was typically a third of that, so a ranking of metals is the calculation's, and may not hold in real contacts. The 25 electron barriers that were calculated at 0.6 eV or less, with 1.5 eV or more for holes, were 0.5 eV too low on average. About a fifth of the library was added after this comparison: most of its magnets, ordered alloys and semimetals, every crystal of over 24 atoms, and those with Pr, Nd or a noble gas. Eleven electron barriers with those metals, seven of them Cr's, were then 0.77 eV off, or 0.43 without Cr on BN, which was 2.2 eV too low. Three more were stopped unfinished.", "properties": {"electron barrier": {"bar": "missed, with an error in a change of substrate of 0.63 eV, against a bar of 0.40 and 1.31 for predicting no change", "least_change_taken_as_resolved": "0.65 eV"}, "hole barrier": {"bar": "missed, with an error in a change of substrate of 0.80 eV, against a bar of 0.40 and 1.71 for predicting no change", "least_change_taken_as_resolved": "0.8 eV"}}, "failed": {"a barrier's change between two metals on one substrate": "an error of 0.44 eV, against a bar of 0.40 and 0.38 for predicting no change", "work of separation": "an error in a change of 1.04 J/m², against a bar of 0.45 and 0.54 for predicting no change"}}, "known_limit": "Against measurements of liquid metals on crystals with a gap, this method's works of separation did worse than predicting no change. They are those of ideal, clean faces, and can be many times the measured ones, above all on diamond, SiC and nitrides. Our DFT code often warns that a k-mesh, which is shifted off Γ, lacks the crystal's symmetry. For 107 bulk crystals with that warning, the HSE06 gaps were within 0.1 eV of VASP's. Its effect on the slabs is untested.", "warnings": ["Spin–orbit coupling may close or invert GeTe's gap, which these edges don't allow for, so they may be out by a few tenths of an eV.", "Only those faces of V₆C₅ that have small cells were tried, so it may have one of lower energy.", "Nothing tests how far the two crystals would react in time, or whether this interface could be grown. Other faces, endings or oxygen contents can give very different values."], "caution": "Some of these results are doubtful; see the notes after them.", "substrate": {"formula": "GeTe", "space_group": "Fm-3m", "lattice_lengths_A": [5.945, 5.945, 5.945], "face": "(111)", "cells_in_the_ending": 2, "outer_planes_before_relaxing": "Ge, Te₂ at 1.7 Å", "on_the_relaxed_bare_face": "each element's outermost atom lies at a depth of 0.0 Å for Ge and 1.3 Å for Te", "hse06_gap_eV": 0.28, "r2scan_rvv10_gap_without_spin_orbit_coupling_eV": 0.12, "spin_orbit_coupling_included": true, "bare_ionisation_energy_eV": 4.43, "bare_electron_affinity_eV": 4.15}, "film": {"formula": "V6C5", "space_group": "P3_112", "lattice_lengths_A": [5.075, 5.075, 14.283], "face": "(0001)", "cells_in_the_ending": 1, "outer_planes_before_relaxing": "C, V₃ at 1.2 Å, C₃ at 2.4 Å (the cut goes through a plane of C₂, and leaves it partly filled, with C)", "on_the_relaxed_bare_face": "each element's outermost atom lies at a depth of 0.0 Å for C and 1.1 Å for V", "note": "The lattice lengths are the unstrained crystal's, and the bare levels the strained film's.", "bare_work_function_eV": 5.57}, "fit": "3 cells of V₆C₅(0001) on 4 of GeTe(111), with [10-10] along [01-1], in 61.2 Å² and 155 atoms; the film is strained by −4.3% and −4.3% in the plane and +2.8% along its normal", "values": {"electron_barrier_eV": 0.65, "hole_barrier_eV": -0.37, "work_of_separation_J_per_m2": 1.32, "shortest_distance_across_A": 2.0, "interface_dipole_eV": 0.77}, "standard_errors": {"electron_barrier_eV": 0.37, "hole_barrier_eV": 0.37, "interface_dipole_eV": 0.37}, "definitions": {"electron_barrier_eV": "The substrate's conduction edge less the Fermi level.", "hole_barrier_eV": "The Fermi level less the substrate's valence edge.", "work_of_separation_J_per_m2": "The energy to part the interface into two relaxed slabs, with the film still strained.", "shortest_distance_across_A": "The shortest distance between an atom of the substrate and one of the film.", "interface_dipole_eV": "How far joining raises the film's levels against the substrate's, from where a common vacuum level puts them.", "standard_errors": "Rough allowances for tied endings, a field in a slab, charge in r²SCAN's bands or a semimetal's gap on the k-mesh. They aren't statistical, and leave out the method's own error."}, "search": ["the learned potential PET-MAD, with D3's dispersion, relaxed 48 placings, and has a work of separation of 1.50 J/m² for this one", "GeTe(111) is made neutral by a partly filled outer plane, and ends, before relaxing and in 2 cells of its face, in Ge, Te₂ at 1.7 Å", "V₆C₅ ends, before relaxing and in one cell of its face, in C, V₃ at 1.2 Å, C₃ at 2.4 Å (the cut goes through a plane of C₂, and leaves it partly filled, with C)", "V₆C₅ is chiral, and the search may have laid it in either hand"], "other_endings": [], "bonding": "shortest distance across 2.00 Å (C–Ge, the film's atom first); contacts within 1.17 times their covalent radii and 0.7 Å of both atoms' shortest: C–Ge 3.3 per nm² at 2.00 Å, V–Ge 6.5 per nm² at 2.50–2.63 Å", "structure": {"cell_A": [[4.204, 7.281, 0.0], [-8.407, 0.0, 0.0], [0.0, 0.0, 53.76]], "symbols": "Ge Te Te Ge Ge Te Te Ge Ge Te Te Ge Ge Te Te Ge Ge Te Te Ge Ge Te Te Ge Ge Te Te Ge Ge Te Te Ge Ge Te Te Ge Ge Te Te Ge Ge Te Te Ge Ge Te Te Ge Ge Te Te Ge Ge Te Te Ge C V V V C C C V V V C C V V V C C C V V V C C V V V C C C V V V C C V V V C C C V V V C C V V V C C C V V V C C V V V C C C V V V C C V V V C C C V V V C C V V V C C C V V V C C V V V C C C V V V C", "substrate_atoms": 56, "positions_from_the_learned_potential_A": [[-2.09, 6.06, 7.2], [-4.19, 4.82, 8.57], [-2.1, 1.15, 8.59], [0.01, 0.04, 10.12], [-2.1, 3.71, 10.64], [-2.1, 6.01, 12.19], [-4.2, 2.41, 12.11], [-2.1, 1.21, 13.87], [-0.0, 4.85, 13.87], [-4.2, 7.28, 15.59], [-2.1, 3.64, 15.59], [-4.2, 2.43, 17.31], [-2.1, 6.07, 17.31], [-2.1, 1.21, 19.02], [-0.0, 4.85, 19.02], [-2.1, 3.64, 20.74], [4.2, 7.28, 20.74], [-4.2, 2.43, 22.45], [-2.1, 6.07, 22.45], [-4.2, 4.85, 24.17], [-2.1, 1.21, 24.17], [-2.1, 3.66, 25.76], [0.0, 0.02, 25.74], [-2.1, 5.79, 27.75], [-4.21, 2.42, 27.63], [-4.2, 4.76, 29.29], [-2.11, 1.17, 29.08], [-2.49, 2.56, 31.3], [2.12, 6.06, 7.2], [0.01, 4.82, 8.57], [-6.3, 1.15, 8.59], [-4.2, 0.04, 10.12], [2.11, 3.71, 10.64], [2.1, 6.01, 12.19], [0.0, 2.41, 12.11], [-6.31, 1.21, 13.87], [-4.2, 4.85, 13.87], [0.0, 7.28, 15.59], [-6.31, 3.64, 15.59], [0.0, 2.43, 17.31], [2.1, 6.07, 17.31], [-6.31, 1.21, 19.02], [-4.2, 4.85, 19.02], [2.1, 3.64, 20.74], [-0.0, 7.28, 20.74], [0.0, 2.43, 22.45], [2.1, 6.07, 22.45], [0.0, 4.85, 24.17], [-6.31, 1.21, 24.17], [2.11, 3.67, 25.76], [-4.2, 0.02, 25.74], [2.09, 5.79, 27.76], [0.0, 2.47, 27.69], [-0.0, 4.77, 29.31], [-6.31, 1.15, 29.08], [-5.89, 2.55, 31.3], [-2.77, 4.28, 46.56], [-2.79, 2.73, 45.43], [-4.12, 0.18, 45.43], [-1.45, 5.04, 45.36], [0.03, 5.89, 44.28], [-1.4, 3.46, 44.28], [-2.79, 5.88, 44.27], [-1.39, 6.77, 43.09], [0.08, 4.23, 43.08], [-2.86, 4.23, 43.04], [-2.8, 2.64, 41.83], [-4.19, 0.22, 41.83], [-1.39, 3.36, 40.59], [-2.87, 5.93, 40.58], [0.09, 5.93, 40.53], [-1.38, 6.69, 39.38], [-2.79, 4.26, 39.38], [0.01, 4.26, 39.38], [-1.46, 5.03, 38.24], [-4.18, 0.32, 38.18], [-2.7, 2.6, 38.18], [-1.38, 3.46, 36.93], [-2.78, 5.87, 36.93], [-2.71, 4.3, 35.67], [0.02, 4.17, 35.7], [-1.46, 6.74, 35.68], [-1.37, 5.08, 34.5], [-2.79, 2.64, 34.51], [-4.18, 0.23, 34.54], [0.02, 5.82, 33.43], [-2.85, 5.92, 33.32], [-1.32, 3.5, 33.29], [0.02, 4.4, 32.17], [1.44, 6.7, 46.56], [1.42, 5.16, 45.43], [0.08, 2.61, 45.43], [-1.45, 0.18, 45.36], [0.03, 1.04, 44.28], [2.81, 5.88, 44.28], [-2.79, 1.02, 44.27], [-1.39, 1.91, 43.09], [-4.13, 6.66, 43.08], [1.35, 6.65, 43.04], [1.41, 5.07, 41.83], [0.01, 2.64, 41.83], [2.81, 5.78, 40.59], [-2.87, 1.08, 40.58], [0.09, 1.07, 40.53], [-1.38, 1.84, 39.38], [1.42, 6.69, 39.38], [-4.19, 6.69, 39.38], [-1.46, 0.18, 38.24], [0.02, 2.74, 38.18], [1.51, 5.02, 38.18], [2.82, 5.89, 36.94], [-2.76, 1.02, 36.94], [1.5, 6.74, 35.68], [-4.19, 6.62, 35.71], [-1.44, 1.88, 35.66], [-1.37, 0.21, 34.46], [1.42, 5.08, 34.5], [0.02, 2.64, 34.45], [0.02, 0.95, 33.33], [-2.87, 1.07, 33.39], [2.89, 5.92, 33.32], [-4.19, 6.66, 32.17], [-6.97, 1.85, 46.56], [-6.99, 0.3, 45.43], [-4.12, 5.04, 45.43], [-5.65, 2.61, 45.36], [-4.17, 3.47, 44.28], [-5.6, 1.03, 44.28], [1.41, 3.45, 44.27], [-5.59, 4.34, 43.09], [-4.13, 1.8, 43.08], [-7.06, 1.8, 43.04], [-7.0, 0.22, 41.83], [-4.19, 5.07, 41.83], [-5.6, 0.93, 40.59], [1.33, 3.51, 40.58], [-4.11, 3.5, 40.53], [-5.58, 4.27, 39.38], [-6.99, 1.84, 39.38], [-4.19, 1.84, 39.38], [-5.66, 2.61, 38.24], [-4.18, 5.17, 38.18], [-6.9, 0.17, 38.18], [-5.6, 1.04, 36.94], [1.43, 3.45, 36.93], [-6.93, 1.88, 35.66], [-4.19, 1.77, 35.75], [-5.66, 4.3, 35.67], [-5.58, 2.65, 34.51], [-7.0, 0.21, 34.46], [-4.18, 5.1, 34.48], [-4.18, 3.42, 33.43], [1.36, 3.5, 33.29], [-5.5, 1.07, 33.39], [-4.19, 1.77, 32.01]], "relaxed_positions_A": [[-2.09, 6.06, 7.2], [-4.19, 4.82, 8.57], [-2.1, 1.15, 8.59], [0.01, 0.04, 10.12], [-2.1, 3.71, 10.64], [-2.1, 6.01, 12.19], [-4.2, 2.41, 12.11], [-2.1, 1.21, 13.87], [0.0, 4.85, 13.87], [-4.2, 7.28, 15.59], [-2.1, 3.64, 15.59], [-4.2, 2.43, 17.31], [-2.1, 6.07, 17.31], [-2.1, 1.21, 19.02], [0.0, 4.85, 19.02], [-2.1, 3.64, 20.74], [4.2, 7.28, 20.74], [-4.2, 2.43, 22.45], [-2.1, 6.07, 22.45], [-4.2, 4.85, 24.17], [-2.1, 1.21, 24.17], [-2.13, 3.65, 25.78], [-0.01, 0.01, 25.76], [-2.08, 5.78, 27.69], [-4.21, 2.4, 27.61], [-4.2, 4.73, 29.27], [-2.12, 1.14, 29.1], [-2.56, 2.59, 31.29], [2.12, 6.06, 7.2], [0.01, 4.82, 8.57], [-6.3, 1.15, 8.59], [-4.2, 0.04, 10.12], [2.11, 3.71, 10.64], [2.1, 6.01, 12.19], [0.0, 2.41, 12.11], [-6.31, 1.21, 13.87], [-4.2, 4.85, 13.87], [0.0, 7.28, 15.59], [-6.31, 3.64, 15.59], [0.0, 2.43, 17.31], [2.1, 6.07, 17.31], [-6.31, 1.21, 19.02], [-4.2, 4.85, 19.02], [2.1, 3.64, 20.74], [0.0, 7.28, 20.74], [0.0, 2.43, 22.45], [2.1, 6.07, 22.45], [0.0, 4.85, 24.17], [-6.31, 1.21, 24.17], [2.08, 3.67, 25.78], [-4.22, 0.01, 25.76], [2.09, 5.77, 27.74], [-0.01, 2.46, 27.71], [-0.01, 4.77, 29.31], [-6.35, 1.15, 29.11], [-5.84, 2.59, 31.28], [-2.78, 4.26, 46.56], [-2.8, 2.71, 45.43], [-4.13, 0.17, 45.43], [-1.46, 5.02, 45.36], [0.02, 5.88, 44.29], [-1.41, 3.44, 44.28], [-2.8, 5.86, 44.28], [-1.4, 6.75, 43.09], [0.07, 4.21, 43.09], [-2.87, 4.21, 43.04], [-2.81, 2.63, 41.83], [-4.21, 0.2, 41.83], [-1.4, 3.34, 40.59], [-2.88, 5.92, 40.59], [0.08, 5.91, 40.53], [-1.39, 6.68, 39.39], [-2.8, 4.25, 39.38], [0.0, 4.25, 39.39], [-1.47, 5.02, 38.24], [-4.2, 0.3, 38.18], [-2.71, 2.58, 38.18], [-1.39, 3.45, 36.94], [-2.79, 5.86, 36.94], [-2.71, 4.3, 35.68], [0.01, 4.15, 35.69], [-1.47, 6.72, 35.68], [-1.38, 5.06, 34.49], [-2.8, 2.62, 34.51], [-4.19, 0.2, 34.54], [0.02, 5.8, 33.4], [-2.84, 5.91, 33.31], [-1.33, 3.48, 33.28], [0.01, 4.3, 32.15], [1.43, 6.69, 46.56], [1.41, 5.14, 45.43], [0.07, 2.59, 45.43], [-1.46, 0.17, 45.36], [0.02, 1.02, 44.29], [2.8, 5.87, 44.28], [-2.8, 1.0, 44.28], [-1.4, 1.89, 43.09], [-4.14, 6.64, 43.09], [1.34, 6.64, 43.04], [1.4, 5.05, 41.83], [-0.0, 2.63, 41.83], [2.8, 5.77, 40.59], [-2.88, 1.06, 40.59], [0.08, 1.06, 40.53], [-1.39, 1.82, 39.39], [1.41, 6.67, 39.38], [-4.2, 6.67, 39.39], [-1.47, 0.16, 38.24], [0.01, 2.73, 38.18], [1.49, 5.01, 38.18], [2.82, 5.87, 36.94], [-2.78, 1.01, 36.95], [1.49, 6.72, 35.69], [-4.19, 6.6, 35.69], [-1.45, 1.86, 35.68], [-1.38, 0.2, 34.47], [1.4, 5.06, 34.49], [0.01, 2.63, 34.46], [0.02, 0.94, 33.34], [-2.87, 1.04, 33.38], [2.87, 5.91, 33.31], [-4.19, 6.68, 32.19], [-6.98, 1.83, 46.56], [-7.0, 0.29, 45.43], [-4.13, 5.02, 45.43], [-5.66, 2.59, 45.36], [-4.19, 3.45, 44.29], [-5.61, 1.01, 44.28], [1.4, 3.43, 44.28], [-5.6, 4.32, 43.09], [-4.14, 1.79, 43.09], [-7.07, 1.78, 43.04], [-7.01, 0.2, 41.83], [-4.21, 5.05, 41.83], [-5.61, 0.91, 40.59], [1.32, 3.49, 40.59], [-4.13, 3.48, 40.53], [-5.6, 4.25, 39.39], [-7.0, 1.82, 39.38], [-4.2, 1.82, 39.39], [-5.67, 2.59, 38.24], [-4.2, 5.15, 38.18], [-6.91, 0.15, 38.18], [-5.6, 1.02, 36.95], [1.42, 3.44, 36.94], [-6.93, 1.86, 35.68], [-4.19, 1.74, 35.74], [-5.67, 4.3, 35.68], [-5.59, 2.63, 34.51], [-7.0, 0.2, 34.47], [-4.19, 5.08, 34.48], [-4.19, 3.41, 33.45], [1.36, 3.48, 33.28], [-5.51, 1.04, 33.38], [-4.2, 1.72, 32.03]], "largest_force_eV_per_A": 0.036}, "notes_on_the_results": {"warnings": ["GeTe's bare levels, and so the dipole, are those of its partly filled plane, and may be far from a real surface's. So may the line-up, where the crystals hardly bond.", "The Fermi level has reached r²SCAN's own valence band, whose carriers hold it back, so the barriers are less sure. The edges are read just behind the relaxed atoms.", "A negative barrier's size isn't reliable, since the edges were corrected after the charge had settled, and the k-mesh misses the band's extremum. It means that there is little or no barrier, and that the other is about the gap."]}, "run_times": ["structure search with the learned potential PET-MAD and D3 (155 atoms): 462 s on 16 vCPUs (AMD EPYC).", "r²SCAN+rVV10 potentials and edges of a bulk crystal in our DFT code (2 atoms): 3 s on 16 vCPUs (AMD EPYC).", "HSE06 band edges of a bulk crystal in our DFT code (2 atoms): 5 s on 16 vCPUs (AMD EPYC).", "r²SCAN+rVV10 relaxation of a slab in our DFT code, 3 runs (56 to 155 atoms): 60 to 376 s each on 16 vCPUs (AMD EPYC, Intel Xeon).", "r²SCAN+rVV10 single point of a slab in our DFT code (155 atoms): 343 s on 60 vCPUs (Intel Xeon).", "r²SCAN+rVV10 single point of a slab in our DFT code, 2 runs (56 to 99 atoms): 84 to 119 s each on 16 vCPUs (AMD EPYC, Intel Xeon)."]}